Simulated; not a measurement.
{"formula": "Sc2MnSn2", "space_group": "C2/m", "property": "magnetocrystalline anisotropy and orbital moments", "method": {"name": "r²SCAN with spin–orbit coupling, in the projected form, by second variation, summed by tetrahedra", "program": "dft", "known_error": "On 20 ferromagnetic metals in our tests, given their measured structures and orders, it had the measured easy direction for 16 and the anisotropy constant within a factor of two for 10, but another order can reverse its sign. r²SCAN has no unique form for spins that can tilt. On 60 random magnets with small cells, in the DFT code but with smearing, older PAW data and coarser k-meshes, the spin–orbit part in its multicollinear form, which we trust less, differed from the projected form's by a median of 21%, and had the other sign for 6. In the projected form, second variation came within 10% of self-consistent runs for 56 of the 58 of those that had both."}, "notes": ["In the calculated order, spins are opposed in all of the Mn–Mn pairs at 3.68 Å and in none at 4.38 Å. The real crystal's pattern can be another.", "The anisotropy is for 0 K, and includes the dipolar energy. We haven't tested the orbital moments against measurements.", "An element's sites are numbered as they come in the structure.", "The remaining notes are on the crystal's structure and ground state.", "r²SCAN can give a metal moments that are too large, or that the real one lacks, and can choose the wrong order."], "values": {"anisotropy_constant_MJ_per_m3": 0.17, "anisotropy_energy_meV_per_magnetic_atom": 0.12, "easy_axis": "[1 0 −1]", "hard_axis": "[0.93 0 1]", "direction_is_clear_of_the_k_point_error": true, "orbital_moments_μB": {"spins along [1 0 −1]": {"Sc1": -0.002, "Sc2": -0.012, "Mn": 0.019}, "spins along b": {"Sc1": -0.004, "Sc2": -0.007, "Mn": 0.012}}}, "structure": {"cell": {"a": 10.898, "b": 4.382, "c": 10.277, "beta": 116.11}, "sites": [["Sc", "4i", 0.0016, 0, 0.1707], ["Sc", "4i", 0.1766, 0, 0.6085], ["Mn", "4i", 0.2896, 0, 0.1571], ["Sn", "4i", 0.3532, 0, 0.9259], ["Sn", "4i", 0.4581, 0, 0.6152]], "relaxed_in": "r²SCAN", "starting_structure": "a guess, made by putting other elements into a known structure and scaling its cell"}, "ground_state": {"method": "r²SCAN", "program": "dft", "energy_above_hull_meV_per_atom": 60, "magnetic_order": "antiferromagnetic"}, "notes_on_the_results": {"notes": ["Spin–orbit coupling is added to the collinear state by second variation. In r²SCAN the spin moments within atomic spheres are Sc1 ±0.10, Sc2 ±0.24, Mn ±3.73 μB.", "The easiest direction is [1 0 −1]. Spins along b cost 0.120 meV per magnetic atom more, and along [0.93 0 1], the hardest, 0.293. The barrier between the first two is K = 0.174 MJ/m³, to within about 0.042 from the k-points and how they are summed.", "In meV per magnetic atom, the energy along b less that along [1 0 −1] is made of +0.134 from spin–orbit coupling in second variation with smearing, +0.003 from removing the smearing and −0.017 from the dipolar fields between the atoms (without a sample's shape). Half the change in each element's spin–orbit energy is Sc −0.001, Mn −0.007, Sn +0.146. That splits what two elements cause together equally between them, and would add up to the first part if second order were exact.", "Orbital moments are means over a site's atoms, projected on orthogonalised (Löwdin) atomic orbitals, in second variation, and positive where parallel to the atom's spin.", "The dipolar part is summed over the spin density of the run without spin–orbit coupling. It leaves out each atom's field on itself, taking an atom to be all the points that lie nearest to it. With touching spheres as the atoms, it would be −0.018 meV per magnetic atom, in place of −0.017.", "In its projected form, r²SCAN sees the spin density only along the direction that is being tested, so a tilt of the spins away from that direction has no exchange field.", "The finest k-mesh has 1,920 points. The directions' energies are summed on it by tetrahedra, which have no smearing but converge more slowly with the k-mesh. The density, the spin and orbital moments and the elements' shares have a Gaussian smearing of 0.1 eV. The PAW data and the cutoff, of 528 eV, are the defaults of the DFT code."]}, "run_times": {"this_property": ["r²SCAN single point (10 atoms, 240 k-points, spin-polarised): 34 s on 8 vCPUs (Intel Xeon).", "NumPy and SciPy, dipolar sum over the spin density: 4 s on 8 vCPUs (Intel Xeon).", "r²SCAN single point with force-theorem magnetic anisotropy, continued from the converged state (10 atoms, 240 k-points, 1,920-point k-mesh for the non-self-consistent bands, spin-polarised): 5.4 min on 8 vCPUs (Intel Xeon).", "Together these used 48 vCPU-minutes."]}}